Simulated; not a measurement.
{"series": "Diffusion of As along grain boundaries of Ir (fcc)", "what_changes": "the boundary", "about": "These values are gathered from the members' own records, and the series may have further members that aren't given here. A pair of members is compared in the methods that have both. The methods disagree on it if two put it in opposite orders, each by more than any stated margin, and it's otherwise too close to tell if one is within that margin. Signs are counted likewise. A percentage is null where the mean size is within the margin. Agreement between methods doesn't show that they're right.", "quantities": [{"quantity": "activation energy in the easiest direction, in eV", "methods_and_checks": ["r²SCAN forms and saddles in the DFT code, from a learned potential's search, with the other methods as single points on those structures, scaled to their own lattices. They're at 0 K, with one defect in a small periodic cell. Each activation energy counts from the lowest state in its own cell, so a boundary that binds the mover can have a higher one than the crystal and still carry more. H, B, C, N and O were made to travel only as interstitials. This sort missed its lab check, of activation energies in metals. Differences between guests in one metal were off by 0.41 eV, or 148% of their measured size. Differences between metals' self-diffusion were off by 0.50 eV, or 54% of their measured size. Most guests' measurements are of the triple product, which includes segregation, and were compared with the route's top over the guest in the perfect crystal. The median of three of our higher-energy boundaries stood for a polycrystal. Each was taken in its easiest direction, though a real polycrystal needs the harder ones too."], "members": [{"member": "Σ11 (113)[1-10] symmetric tilt boundary", "r²SCAN": 2.56, "PBEsol": 2.83, "RPBE": 2.37}, {"member": "Σ5 (210)[001] symmetric tilt boundary", "r²SCAN": 2.09, "PBEsol": 2.13, "RPBE": 1.89}, {"member": "Σ5 (310)[001] symmetric tilt boundary", "r²SCAN": 1.79, "PBEsol": 1.86, "RPBE": 1.68}], "agreement": {"margin": 0.05, "all methods": {"on_each_member's_sign": {"agree": 3, "disagree": 0}, "on_each_pair's_order": {"agree": 3, "disagree": 0}}, "PBEsol against r²SCAN": {"on_each_member's_sign": {"agree": 3, "disagree": 0}, "on_each_pair's_order": {"agree": 3, "disagree": 0}, "mean_difference": 0.127, "mean_absolute_difference_as_percent_of_the_mean_size": 5.9, "mean_absolute_difference_in_changes_between_members_as_percent_of_their_mean_size": 29.9}, "RPBE against r²SCAN": {"on_each_member's_sign": {"agree": 3, "disagree": 0}, "on_each_pair's_order": {"agree": 3, "disagree": 0}, "mean_difference": -0.167, "mean_absolute_difference_as_percent_of_the_mean_size": 7.8, "mean_absolute_difference_in_changes_between_members_as_percent_of_their_mean_size": 11.7}}}, {"quantity": "segregation energy of the lowest state, in eV (negative where it's bound)", "methods_and_checks": ["r²SCAN forms and saddles in the DFT code, from a learned potential's search, with the other methods as single points on those structures, scaled to their own lattices. They're at 0 K, with one defect in a small periodic cell. Each activation energy counts from the lowest state in its own cell, so a boundary that binds the mover can have a higher one than the crystal and still carry more. H, B, C, N and O were made to travel only as interstitials. This sort missed its lab check, of activation energies in metals. Differences between guests in one metal were off by 0.41 eV, or 148% of their measured size. Differences between metals' self-diffusion were off by 0.50 eV, or 54% of their measured size. Most guests' measurements are of the triple product, which includes segregation, and were compared with the route's top over the guest in the perfect crystal. The median of three of our higher-energy boundaries stood for a polycrystal. Each was taken in its easiest direction, though a real polycrystal needs the harder ones too."], "members": [{"member": "Σ11 (113)[1-10] symmetric tilt boundary", "r²SCAN": -0.85, "PBEsol": -0.83, "RPBE": -0.76}, {"member": "Σ5 (210)[001] symmetric tilt boundary", "r²SCAN": -1.77, "PBEsol": -1.71, "RPBE": -1.57}, {"member": "Σ5 (310)[001] symmetric tilt boundary", "r²SCAN": -1.37, "PBEsol": -1.3, "RPBE": -1.22}], "agreement": {"margin": 0.05, "all methods": {"on_each_member's_sign": {"agree": 3, "disagree": 0}, "on_each_pair's_order": {"agree": 3, "disagree": 0}}, "PBEsol against r²SCAN": {"on_each_member's_sign": {"agree": 3, "disagree": 0}, "on_each_pair's_order": {"agree": 3, "disagree": 0}, "mean_difference": 0.05, "mean_absolute_difference_as_percent_of_the_mean_size": 3.8, "mean_absolute_difference_in_changes_between_members_as_percent_of_their_mean_size": 5.4}, "RPBE against r²SCAN": {"on_each_member's_sign": {"agree": 3, "disagree": 0}, "on_each_pair's_order": {"agree": 3, "disagree": 0}, "mean_difference": 0.147, "mean_absolute_difference_as_percent_of_the_mean_size": 11.0, "mean_absolute_difference_in_changes_between_members_as_percent_of_their_mean_size": 12.0}}}, {"quantity": "activation energy in the easiest direction less the perfect crystal's, in eV", "methods_and_checks": ["r²SCAN forms and saddles in the DFT code, from a learned potential's search, with the other methods as single points on those structures, scaled to their own lattices. They're at 0 K, with one defect in a small periodic cell. Each activation energy counts from the lowest state in its own cell, so a boundary that binds the mover can have a higher one than the crystal and still carry more. H, B, C, N and O were made to travel only as interstitials. This sort missed its lab check, of activation energies in metals. Differences between guests in one metal were off by 0.41 eV, or 148% of their measured size. Differences between metals' self-diffusion were off by 0.50 eV, or 54% of their measured size. Most guests' measurements are of the triple product, which includes segregation, and were compared with the route's top over the guest in the perfect crystal. The median of three of our higher-energy boundaries stood for a polycrystal. Each was taken in its easiest direction, though a real polycrystal needs the harder ones too."], "members": [{"member": "Σ11 (113)[1-10] symmetric tilt boundary", "r²SCAN": -0.42, "PBEsol": -0.6, "RPBE": -0.51}, {"member": "Σ5 (210)[001] symmetric tilt boundary", "r²SCAN": -0.9, "PBEsol": -1.3, "RPBE": -0.99}, {"member": "Σ5 (310)[001] symmetric tilt boundary", "r²SCAN": -1.19, "PBEsol": -1.57, "RPBE": -1.2}], "agreement": {"margin": 0.05, "all methods": {"on_each_member's_sign": {"agree": 3, "disagree": 0}, "on_each_pair's_order": {"agree": 3, "disagree": 0}}, "PBEsol against r²SCAN": {"on_each_member's_sign": {"agree": 3, "disagree": 0}, "on_each_pair's_order": {"agree": 3, "disagree": 0}, "mean_difference": -0.32, "mean_absolute_difference_as_percent_of_the_mean_size": 38.2, "mean_absolute_difference_in_changes_between_members_as_percent_of_their_mean_size": 28.6}, "RPBE against r²SCAN": {"on_each_member's_sign": {"agree": 3, "disagree": 0}, "on_each_pair's_order": {"agree": 3, "disagree": 0}, "mean_difference": -0.0633, "mean_absolute_difference_as_percent_of_the_mean_size": 7.6, "mean_absolute_difference_in_changes_between_members_as_percent_of_their_mean_size": 10.4}}}, {"quantity": "activation energy of that mover's dilute flux in the easiest direction less the perfect crystal's, in eV (with the segregation energy counted)", "methods_and_checks": ["r²SCAN forms and saddles in the DFT code, from a learned potential's search, with the other methods as single points on those structures, scaled to their own lattices. They're at 0 K, with one defect in a small periodic cell. Each activation energy counts from the lowest state in its own cell, so a boundary that binds the mover can have a higher one than the crystal and still carry more. H, B, C, N and O were made to travel only as interstitials. This sort missed its lab check, of activation energies in metals. Differences between guests in one metal were off by 0.41 eV, or 148% of their measured size. Differences between metals' self-diffusion were off by 0.50 eV, or 54% of their measured size. Most guests' measurements are of the triple product, which includes segregation, and were compared with the route's top over the guest in the perfect crystal. The median of three of our higher-energy boundaries stood for a polycrystal. Each was taken in its easiest direction, though a real polycrystal needs the harder ones too."], "members": [{"member": "Σ11 (113)[1-10] symmetric tilt boundary", "r²SCAN": -1.27, "PBEsol": -1.43, "RPBE": -1.27}, {"member": "Σ5 (210)[001] symmetric tilt boundary", "r²SCAN": -2.66, "PBEsol": -3.01, "RPBE": -2.56}, {"member": "Σ5 (310)[001] symmetric tilt boundary", "r²SCAN": -2.56, "PBEsol": -2.87, "RPBE": -2.42}], "agreement": {"margin": 0.05, "all methods": {"on_each_member's_sign": {"agree": 3, "disagree": 0}, "on_each_pair's_order": {"agree": 3, "disagree": 0}}, "PBEsol against r²SCAN": {"on_each_member's_sign": {"agree": 3, "disagree": 0}, "on_each_pair's_order": {"agree": 3, "disagree": 0}, "mean_difference": -0.273, "mean_absolute_difference_as_percent_of_the_mean_size": 12.6, "mean_absolute_difference_in_changes_between_members_as_percent_of_their_mean_size": 13.7}, "RPBE against r²SCAN": {"on_each_member's_sign": {"agree": 3, "disagree": 0}, "on_each_pair's_order": {"agree": 3, "disagree": 0}, "mean_difference": 0.08, "mean_absolute_difference_as_percent_of_the_mean_size": 3.7, "mean_absolute_difference_in_changes_between_members_as_percent_of_their_mean_size": 10.1}}}]}